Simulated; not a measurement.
{"material": "P-4m2 AlGaAs₂(001) [zincblende (100)] on Pbca ZnSb(100)", "family": "junctions of semiconductors and insulators", "design": {"substrate": "ZnSb", "film": "AlGaAs2", "fit": 1}, "method": "One abrupt interface between two stoichiometric slabs in vacuum, at 0 K, with the film strained to the substrate. Indices are on the axes of each space group's standard setting. Each crystal was relaxed beforehand in r²SCAN+rVV10 in VASP. The learned potential PET-MAD ranked its faces and endings, and with D3 chose the arrangement, and but for magnetic metals and some other magnets set the film's thinning and inner displacements and each slab's far face, which DFT holds as they are. r²SCAN+rVV10 in our DFT code (PAW, 480 eV, dipole correction) relaxed up to 6 Å on each side of the interface, and the same atoms of each slab alone, for up to three pairs of endings. The values are those of the pair with the highest work of separation less the cost of its two cuts, which is the potential's less what the bare slabs gain in DFT. Band edges are those of the unstrained bulk crystals in HSE06, plus any spin–orbit shift, lined up by the atoms' potentials in each slab's middle, and followed to the interface along any field there. The spin–orbit shifts of ZnSb and AlGaAs₂ are from r²SCAN in VASP.", "check_against_measurements": {"summary": "The valence offsets were compared with published measurements on 103 pairs, whatever face was measured, and the conduction offsets on 40, many of them derived from measured gaps. They were 0.91 and 0.93 eV off (root mean square). Half of the valence offsets were within 0.38 eV, but 19 missed by over 1 eV, and the worst by 3.9 eV. Sorted afterwards, those with a face that is said to be made neutral by a partly filled plane, or with a warning of a field, did no better than predicting no change, and those with a gap of over 6 eV were about 1.2 eV off. The work and the dipole are unchecked. About a fifth of the library was added after this comparison: most of its magnets, ordered alloys and semimetals, every crystal of over 24 atoms, and those with Pr, Nd or a noble gas.", "properties": {"valence offset": {"bar": "missed, with a mean error in a change of 0.92 eV, against a bar of 0.35 and 1.76 for predicting no change", "least_change_taken_as_resolved": "0.95 eV"}, "conduction offset": {"bar": "missed, with a mean error in a change of 0.70 eV, against a bar of 0.35 and 1.42 for predicting no change", "least_change_taken_as_resolved": "0.95 eV"}}}, "warnings": ["Under this face, AlGaAs₂'s ordered cell has planes with unlike shares of Ga and Al, where a random alloy's are alike. So its bare levels and the values belong to this ordering and ending, and needn't be the alloy's.", "AlGaAs₂ is a small ordered cell, which stands for a crystal whose mixed atoms are usually disordered. Its gap and band edges may differ from a random one's by a few tenths of an eV.", "Nothing tests how far the two crystals would react in time, or whether this interface could be grown. Other faces, endings or oxygen contents can give very different values."], "caution": "Some of these results are doubtful; see the notes after them.", "substrate": {"formula": "ZnSb", "space_group": "Pbca", "lattice_lengths_A": [6.194, 7.691, 8.097], "face": "(100)", "cells_in_the_ending": 1, "outer_planes_before_relaxing": "Sb₂, Zn₂ at 0.6 Å, Zn₂ at 1.1 Å, Sb₂ at 1.8 Å", "on_the_relaxed_bare_face": "each element's outermost atom lies at a depth of 0.0 Å for Sb and 1.3 Å for Zn", "hse06_gap_eV": 0.57, "r2scan_rvv10_gap_without_spin_orbit_coupling_eV": 0.43, "spin_orbit_coupling_included": true, "bare_ionisation_energy_eV": 4.74, "bare_electron_affinity_eV": 4.16}, "film": {"formula": "AlGaAs2", "space_group": "P-4m2", "lattice_lengths_A": [3.996, 3.996, 5.672], "face": "(001)", "cells_in_the_ending": 2, "outer_planes_before_relaxing": "Ga, As₂ at 1.4 Å, Al₂ at 2.8 Å", "on_the_relaxed_bare_face": "each element's outermost atom lies at a depth of 0.0 Å for Ga, 0.1 Å for As and 1.6 Å for Al", "note": "The lattice lengths are the unstrained crystal's, and the bare levels the strained film's.", "hse06_gap_eV": 1.75, "r2scan_rvv10_gap_without_spin_orbit_coupling_eV": 1.46, "spin_orbit_coupling_included": true, "bare_ionisation_energy_eV": 5.12, "bare_electron_affinity_eV": 3.37}, "fit": "4 cells of AlGaAs₂(001) on 1 of ZnSb(100), with [010] along [010], in 62.3 Å² and 128 atoms; the film is strained by +1.3% and −3.8% in the plane and +1.2% along its normal", "values": {"valence_offset_eV": -0.36, "conduction_offset_eV": 0.81, "work_of_separation_J_per_m2": 0.73, "shortest_distance_across_A": 2.46, "interface_dipole_eV": 0.03, "alignment": "straddling (type I), with the lower conduction edge in ZnSb and the higher valence edge in ZnSb"}, "standard_errors": {}, "definitions": {"valence_offset_eV": "The film's valence edge less the substrate's.", "conduction_offset_eV": "The film's conduction edge less the substrate's.", "work_of_separation_J_per_m2": "The energy to part the interface into two relaxed slabs, with the film still strained.", "shortest_distance_across_A": "The shortest distance between an atom of the substrate and one of the film.", "interface_dipole_eV": "How far joining raises the film's levels against the substrate's, from where a common vacuum level puts them."}, "search": ["the learned potential PET-MAD, with D3's dispersion, relaxed 32 placings, and has a work of separation of 0.70 J/m² for this one", "ZnSb ends, before relaxing and in one cell of its face, in Sb₂, Zn₂ at 0.6 Å, Zn₂ at 1.1 Å, Sb₂ at 1.8 Å", "AlGaAs₂(001) is made neutral by a partly filled outer plane, and ends, before relaxing and in 2 cells of its face, in Ga, As₂ at 1.4 Å, Al₂ at 2.8 Å", "AlGaAs₂'s indices are on its ordered cell's axes, and its (001) is the (100) face of its parent zincblende"], "other_endings": [], "bonding": "shortest distance across 2.46 Å (As–Zn, the film's atom first); contacts within 1.17 times their covalent radii and 0.7 Å of both atoms' shortest: As–Zn 3.2 per nm² at 2.46 Å, Ga–Sb 3.2 per nm² at 2.64 Å", "structure": {"cell_A": [[7.692, 0.0, 0.0], [0.0, 8.097, 0.0], [0.0, 0.0, 60.48]], "symbols": "Sb Sb Zn Zn Zn Zn Sb Sb Sb Sb Zn Zn Zn Zn Sb Sb Sb Sb Zn Zn Zn Zn Sb Sb Sb Sb Zn Zn Zn Zn Sb Sb Sb Sb Zn Zn Zn Zn Sb Sb Sb Sb Zn Zn Zn Zn Sb Sb Sb Sb Zn Zn Zn Zn Sb Sb Sb Sb Zn Zn Zn Zn Sb Sb Ga As As Al Al As As Ga Ga As As Al Al As As Ga Ga As As Al Al As As Ga Ga As As Al Al As As Ga Ga As As Al Al As As Ga Ga As As Al Al As As Ga Ga As As Al Al As As Ga Ga As As Al Al As As Ga", "substrate_atoms": 64, "positions_from_the_learned_potential_A": [[4.52, 4.88, 6.96], [7.01, 0.85, 6.97], [0.89, 2.4, 8.29], [2.95, 6.44, 8.28], [6.51, 5.24, 8.62], [5.02, 1.19, 8.63], [3.3, 3.21, 8.93], [0.54, 7.26, 8.92], [4.5, 7.26, 10.36], [7.04, 3.21, 10.36], [0.8, 1.01, 11.02], [3.04, 5.05, 11.02], [6.89, 7.06, 11.47], [4.65, 3.01, 11.48], [3.21, 0.89, 12.13], [0.64, 4.93, 12.13], [4.49, 4.93, 13.47], [7.05, 0.89, 13.47], [0.81, 3.02, 14.11], [3.04, 7.07, 14.11], [6.88, 5.07, 14.59], [4.65, 1.02, 14.59], [3.21, 3.16, 15.23], [0.64, 7.21, 15.23], [4.49, 7.21, 16.56], [7.05, 3.16, 16.56], [0.81, 1.02, 17.2], [3.04, 5.07, 17.2], [6.88, 7.07, 17.69], [4.65, 3.02, 17.69], [3.21, 0.89, 18.33], [0.64, 4.93, 18.33], [4.49, 4.93, 19.66], [7.05, 0.89, 19.66], [0.81, 3.02, 20.3], [3.04, 7.07, 20.3], [6.88, 5.07, 20.78], [4.65, 1.02, 20.78], [3.21, 3.16, 21.42], [0.64, 7.21, 21.42], [4.49, 7.21, 22.76], [7.05, 3.16, 22.76], [0.81, 1.02, 23.4], [3.04, 5.07, 23.4], [6.88, 7.07, 23.88], [4.65, 3.02, 23.88], [3.21, 0.89, 24.52], [0.64, 4.93, 24.52], [4.43, 4.92, 25.82], [7.08, 0.87, 25.81], [0.85, 2.99, 26.45], [2.96, 7.04, 26.45], [6.82, 5.09, 26.93], [4.69, 1.04, 26.93], [3.2, 3.15, 27.64], [0.62, 7.2, 27.64], [4.52, 7.32, 29.0], [6.97, 3.26, 28.99], [0.92, 1.21, 29.19], [2.88, 5.27, 29.19], [6.34, 6.72, 30.82], [5.14, 2.68, 30.81], [3.13, 1.08, 30.63], [0.66, 5.12, 30.63], [7.64, 6.98, 53.52], [7.64, 1.18, 53.51], [7.64, 4.7, 53.5], [1.87, 0.91, 51.96], [1.87, 4.96, 51.96], [5.71, 2.93, 50.54], [1.88, 2.93, 50.54], [7.64, 6.99, 49.07], [7.64, 2.94, 49.07], [7.64, 0.91, 47.67], [7.64, 4.96, 47.67], [1.87, 0.91, 46.2], [1.87, 4.96, 46.2], [5.72, 2.94, 44.81], [1.87, 2.94, 44.81], [7.64, 6.99, 43.33], [7.64, 2.94, 43.33], [7.64, 0.91, 41.94], [7.64, 4.96, 41.94], [1.87, 0.91, 40.46], [1.87, 4.96, 40.46], [5.72, 2.94, 39.07], [1.87, 2.94, 39.07], [7.63, 6.97, 37.58], [7.62, 2.96, 37.6], [7.6, 0.93, 36.22], [7.61, 4.95, 36.18], [1.84, 0.87, 34.8], [1.91, 4.92, 34.8], [5.76, 3.04, 33.18], [2.42, 2.85, 33.47], [0.36, 3.4, 32.58], [3.79, 2.94, 53.52], [3.79, 5.22, 53.51], [3.8, 0.65, 53.5], [5.72, 4.96, 51.96], [5.72, 0.91, 51.96], [1.87, 6.98, 50.54], [5.72, 6.98, 50.54], [3.8, 2.94, 49.07], [3.8, 6.99, 49.07], [3.8, 4.96, 47.67], [3.8, 0.91, 47.67], [5.72, 4.96, 46.2], [5.72, 0.91, 46.2], [1.87, 6.99, 44.81], [5.72, 6.99, 44.81], [3.8, 2.94, 43.33], [3.8, 6.99, 43.33], [3.8, 4.96, 41.94], [3.8, 0.91, 41.94], [5.72, 4.96, 40.46], [5.72, 0.91, 40.46], [1.87, 6.99, 39.07], [5.72, 6.99, 39.07], [3.81, 2.93, 37.58], [3.82, 7.0, 37.6], [3.85, 4.98, 36.22], [3.84, 0.9, 36.18], [5.7, 5.05, 34.65], [5.75, 1.0, 34.65], [1.35, 6.9, 33.47], [5.7, 7.08, 33.18], [3.41, 7.45, 32.58]], "relaxed_positions_A": [[4.52, 4.88, 6.96], [7.01, 0.85, 6.97], [0.89, 2.4, 8.29], [2.95, 6.44, 8.28], [6.51, 5.24, 8.62], [5.02, 1.19, 8.63], [3.3, 3.21, 8.93], [0.54, 7.26, 8.92], [4.5, 7.26, 10.36], [7.04, 3.21, 10.36], [0.8, 1.01, 11.02], [3.04, 5.05, 11.02], [6.89, 7.06, 11.47], [4.65, 3.01, 11.48], [3.21, 0.89, 12.13], [0.64, 4.93, 12.13], [4.49, 4.93, 13.47], [7.05, 0.89, 13.47], [0.81, 3.02, 14.11], [3.04, 7.07, 14.11], [6.88, 5.07, 14.59], [4.65, 1.02, 14.59], [3.21, 3.16, 15.23], [0.64, 7.21, 15.23], [4.49, 7.21, 16.56], [7.05, 3.16, 16.56], [0.81, 1.02, 17.2], [3.04, 5.07, 17.2], [6.88, 7.07, 17.69], [4.65, 3.02, 17.69], [3.21, 0.89, 18.33], [0.64, 4.93, 18.33], [4.49, 4.93, 19.66], [7.05, 0.89, 19.66], [0.81, 3.02, 20.3], [3.04, 7.07, 20.3], [6.88, 5.07, 20.78], [4.65, 1.02, 20.78], [3.21, 3.16, 21.42], [0.64, 7.21, 21.42], [4.49, 7.21, 22.76], [7.05, 3.16, 22.76], [0.81, 1.02, 23.4], [3.04, 5.07, 23.4], [6.88, 7.07, 23.88], [4.65, 3.02, 23.88], [3.21, 0.89, 24.52], [0.64, 4.93, 24.52], [4.44, 4.93, 25.83], [7.08, 0.88, 25.82], [0.86, 2.99, 26.45], [2.97, 7.04, 26.46], [6.83, 5.07, 26.95], [4.69, 1.02, 26.95], [3.21, 3.15, 27.63], [0.61, 7.19, 27.63], [4.55, 7.31, 29.02], [6.95, 3.26, 29.01], [0.9, 1.2, 29.2], [2.91, 5.25, 29.21], [6.38, 6.76, 30.86], [5.1, 2.71, 30.85], [3.12, 1.08, 30.62], [0.67, 5.12, 30.62], [7.65, 6.99, 53.54], [7.65, 1.18, 53.53], [7.65, 4.7, 53.53], [1.88, 0.91, 51.98], [1.88, 4.96, 51.98], [5.72, 2.94, 50.57], [1.89, 2.94, 50.57], [7.65, 6.99, 49.1], [7.65, 2.94, 49.1], [7.65, 0.92, 47.7], [7.65, 4.97, 47.7], [1.88, 0.92, 46.22], [1.88, 4.97, 46.22], [5.73, 2.94, 44.83], [1.88, 2.94, 44.83], [7.65, 6.99, 43.36], [7.65, 2.94, 43.36], [7.65, 0.92, 41.96], [7.65, 4.97, 41.96], [1.88, 0.92, 40.48], [1.88, 4.97, 40.48], [5.73, 2.94, 39.09], [1.88, 2.94, 39.09], [7.64, 6.98, 37.6], [7.63, 2.95, 37.62], [7.61, 0.94, 36.23], [7.62, 4.94, 36.21], [1.86, 0.9, 34.8], [1.91, 4.95, 34.8], [5.75, 3.02, 33.2], [2.44, 2.88, 33.44], [0.35, 3.38, 32.57], [3.8, 2.94, 53.54], [3.8, 5.23, 53.53], [3.81, 0.65, 53.53], [5.73, 4.96, 51.98], [5.73, 0.91, 51.98], [1.88, 6.99, 50.57], [5.73, 6.99, 50.57], [3.8, 2.94, 49.1], [3.8, 6.99, 49.1], [3.8, 4.97, 47.7], [3.8, 0.92, 47.7], [5.73, 4.97, 46.22], [5.73, 0.92, 46.22], [1.88, 6.99, 44.83], [5.73, 6.99, 44.83], [3.8, 2.94, 43.36], [3.8, 6.99, 43.36], [3.8, 4.97, 41.96], [3.8, 0.92, 41.96], [5.73, 4.97, 40.48], [5.73, 0.92, 40.48], [1.88, 6.99, 39.09], [5.73, 6.99, 39.09], [3.82, 2.93, 37.6], [3.82, 7.0, 37.62], [3.84, 4.99, 36.23], [3.84, 0.9, 36.21], [5.71, 5.04, 34.67], [5.75, 0.99, 34.67], [1.34, 6.93, 33.44], [5.72, 7.07, 33.2], [3.42, 7.43, 32.57]], "largest_force_eV_per_A": 0.023}, "notes_on_the_results": {"warnings": ["AlGaAs₂'s bare levels, and so the dipole, are those of its partly filled plane, and may be far from a real surface's. So may the line-up, where the crystals hardly bond.", "The crystals have begun to react or mix, and the values include that. These atoms have lost at least half of their shortest bonds to their own crystal, and are bonded to the other: 2 Zn of ZnSb (from Sb to As).", "Alone, the slab of AlGaAs₂ has rearranged, moving an atom of Ga by 1.2 Å. Its bare levels are that slab's, and the work is measured against it.", "The comparison with measurements had no search of the whole zone, and took every spin–orbit shift from r²SCAN, so it doesn't test how the edges of ZnSb are found here."]}, "run_times": ["structure search with the learned potential PET-MAD and D3 (128 atoms): 292 s on 16 vCPUs (AMD EPYC).", "r²SCAN+rVV10 potentials and edges of a bulk crystal in our DFT code, 2 runs (4 to 16 atoms): 7 s each on 16 vCPUs (AMD EPYC, Intel Xeon).", "HSE06 band edges of a bulk crystal in our DFT code, 2 runs (4 to 16 atoms): 9 to 23 s each on 16 vCPUs (AMD EPYC).", "r²SCAN+rVV10 relaxation of a slab in our DFT code, 3 runs (64 to 128 atoms): 63 to 252 s each on 16 vCPUs (Intel Xeon).", "r²SCAN+rVV10 single point of a slab in our DFT code, 3 runs (64 to 128 atoms): 84 to 359 s each on 16 vCPUs (Intel Xeon).", "HSE06 band edges of ZnSb, at listed points and over the zone, in our DFT code (16 atoms): 21 s on 16 vCPUs (AMD EPYC).", "HSE06 band edges of AlGaAs₂, at listed points and over the zone, in our DFT code (4 atoms): 11 s on 16 vCPUs (AMD EPYC)."]}